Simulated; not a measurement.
{"material": "P6₃/mmc PdTe(10-10) on R-3c RhF₃(10-14)", "family": "metals on semiconductors and insulators", "design": {"substrate": "RhF3", "film": "PdTe", "fit": 1}, "method": "One abrupt interface between two stoichiometric slabs in vacuum, at 0 K, with the film strained to the substrate. Indices are on the axes of each space group's standard setting. Each crystal was relaxed beforehand in r²SCAN+rVV10 in VASP. The learned potential PET-MAD ranked its faces and endings, and with D3 chose the arrangement, and but for magnetic metals and some other magnets set the film's thinning and inner displacements and each slab's far face, which DFT holds as they are. r²SCAN+rVV10 in our DFT code (PAW, 480 eV, dipole correction) relaxed up to 6 Å on each side of the interface, and the same atoms of each slab alone, for up to three pairs of endings. The values are those of the pair with the highest work of separation less the cost of its two cuts, which is the potential's less what the bare slabs gain in DFT. Band edges are those of the unstrained bulk crystals in HSE06, plus any spin–orbit shift from r²SCAN in VASP, lined up by the atoms' potentials in each slab's middle, and followed to the interface along any field there.", "check_against_measurements": {"summary": "The barriers were compared with published measurements on 249 pairs, whatever face was measured and with a pair's two barriers related by its measured gap, and were 0.45 eV off for electrons and 0.53 for holes (root mean square), with the largest misses on wide gaps. Their differences between two substrates under one metal beat predicting none, though for electrons only narrowly without the gaps of over 5 eV, but those between two metals on one substrate didn't: they were 0.44 eV off against 0.38, though 70% of those measured at 0.2 eV or more had the right sign. The works were compared with those of 62 pairs, mostly from liquid drops on ceramics or glass and then raised by 28% (the median by which the solid metals' calculated surface energies exceed their liquids' measured surface tensions), and were 0.76 J/m² too high on average, most of all on nitrides, SiC and diamond, and their differences were worse than predicting none (1.04 against 0.54 J/m²). The dipole is unchecked. Where two metals' barriers were calculated to differ by 0.65 eV or more, the measured difference was typically a third of that, so a ranking of metals is the calculation's, and may not hold in real contacts. The 25 electron barriers that were calculated at 0.6 eV or less, with 1.5 eV or more for holes, were 0.5 eV too low on average. About a fifth of the library was added after this comparison: most of its magnets, ordered alloys and semimetals, every crystal of over 24 atoms, and those with Pr, Nd or a noble gas. Eleven electron barriers with those metals, seven of them Cr's, were then 0.77 eV off, or 0.43 without Cr on BN, which was 2.2 eV too low. Three more were stopped unfinished.", "properties": {"electron barrier": {"bar": "missed, with an error in a change of substrate of 0.63 eV, against a bar of 0.40 and 1.31 for predicting no change", "least_change_taken_as_resolved": "0.65 eV"}, "hole barrier": {"bar": "missed, with an error in a change of substrate of 0.80 eV, against a bar of 0.40 and 1.71 for predicting no change", "least_change_taken_as_resolved": "0.8 eV"}}, "failed": {"a barrier's change between two metals on one substrate": "an error of 0.44 eV, against a bar of 0.40 and 0.38 for predicting no change", "work of separation": "an error in a change of 1.04 J/m², against a bar of 0.45 and 0.54 for predicting no change"}}, "known_limit": "Against measurements of liquid metals on crystals with a gap, this method's works of separation did worse than predicting no change. They are those of ideal, clean faces, and can be many times the measured ones, above all on diamond, SiC and nitrides. Our DFT code often warns that a k-mesh, which is shifted off Γ, lacks the crystal's symmetry. For 107 bulk crystals with that warning, the HSE06 gaps were within 0.1 eV of VASP's. Its effect on the slabs is untested.", "warnings": ["Nothing tests how far the two crystals would react in time, or whether this interface could be grown. Other faces, endings or oxygen contents can give very different values."], "substrate": {"formula": "RhF3", "space_group": "R-3c", "lattice_lengths_A": [4.837, 4.837, 13.542], "face": "(10-14)", "cells_in_the_ending": 1, "outer_planes_before_relaxing": "F₂, Rh₂F₂ at 0.9 Å, F₂ at 1.7 Å, F₂ at 2.6 Å", "on_the_relaxed_bare_face": "each element's outermost atom lies at a depth of 0.0 Å for F and 1.0 Å for Rh", "hse06_gap_eV": 3.2, "r2scan_rvv10_gap_without_spin_orbit_coupling_eV": 1.43, "spin_orbit_coupling_included": true, "bare_ionisation_energy_eV": 8.87, "bare_electron_affinity_eV": 5.67}, "film": {"formula": "PdTe", "space_group": "P6_3/mmc", "lattice_lengths_A": [4.17, 4.17, 5.708], "face": "(10-10)", "cells_in_the_ending": 1, "outer_planes_before_relaxing": "Te, Pd₂ at 1.2 Å, Te at 2.4 Å", "on_the_relaxed_bare_face": "each element's outermost atom lies at a depth of 0.0 Å for Te and 1.2 Å for Pd", "note": "The lattice lengths are the unstrained crystal's, and the bare levels the strained film's.", "bare_work_function_eV": 4.97}, "fit": "3 cells of PdTe(10-10) on 2 of RhF₃(10-14), with [1-21-3] along [20-2-1], in 69.5 Å² and 192 atoms; the film is strained by +2.0% and −4.6% in the plane and +2.2% along its normal", "values": {"electron_barrier_eV": 1.61, "hole_barrier_eV": 1.59, "work_of_separation_J_per_m2": 1.34, "shortest_distance_across_A": 2.27, "interface_dipole_eV": -2.31}, "standard_errors": {"work_of_separation_J_per_m2": 0.04, "electron_barrier_eV": 0.04, "hole_barrier_eV": 0.04, "interface_dipole_eV": 0.17, "shortest_distance_across_A": 0.01}, "definitions": {"electron_barrier_eV": "The substrate's conduction edge less the Fermi level.", "hole_barrier_eV": "The Fermi level less the substrate's valence edge.", "work_of_separation_J_per_m2": "The energy to part the interface into two relaxed slabs, with the film still strained.", "shortest_distance_across_A": "The shortest distance between an atom of the substrate and one of the film.", "interface_dipole_eV": "How far joining raises the film's levels against the substrate's, from where a common vacuum level puts them.", "standard_errors": "Rough allowances for tied endings, a field in a slab, charge in r²SCAN's bands or a semimetal's gap on the k-mesh. They aren't statistical, and leave out the method's own error."}, "search": ["the learned potential PET-MAD, with D3's dispersion, relaxed 32 placings of 3 pairs of endings, and has a work of separation of 1.34 J/m² for this one", "RhF₃ ends, before relaxing and in one cell of its face, in F₂, Rh₂F₂ at 0.9 Å, F₂ at 1.7 Å, F₂ at 2.6 Å", "PdTe ends, before relaxing and in one cell of its face, in Te, Pd₂ at 1.2 Å, Te at 2.4 Å"], "other_endings": ["in the same DFT with RhF₃ ending in F, F at 0.9 Å, Rh₂F₂ at 1.8 Å, F₂ at 2.6 Å (the cut goes through a plane of F₂, and leaves it partly filled, with F), which ranks 0.03 J/m² behind: electron barrier 1.69 eV, hole barrier 1.52 eV, dipole −2.65 eV and work of separation 1.42 J/m², with a bare ionisation energy of 9.14 eV for RhF₃ and Te–F nearest across (its joined cell's furthest atom, of F, moved 2.45 Å; less sure, for a field in a slab, states deep in a bare slab's gap, a rearranged joined cell and a rearranged bare slab)", "in the same DFT with RhF₃ ending in F₂, Rh₂F₂ at 1.8 Å, F₂ at 2.6 Å, which ranks 0.23 J/m² behind: electron barrier 1.57 eV, hole barrier 1.63 eV, dipole −3.54 eV and work of separation 1.25 J/m², with a bare ionisation energy of 10.15 eV for RhF₃ and Pd–F nearest across (its joined cell's furthest atom, of Te, moved 1.19 Å; less sure, for states deep in a bare slab's gap)", "another pair of endings ties with the first, in this ranking or in the potential's alone, so its values could have come first"], "bonding": "shortest distance across 2.27 Å (Te–F, the film's atom first); contacts within 1.17 times their covalent radii and 0.7 Å of both atoms' shortest: Te–F 1.4 per nm² at 2.27 Å, Te–Rh 4.3 per nm² at 2.51–2.55 Å", "structure": {"cell_A": [[0.0, 7.181, 0.0], [-9.674, 0.0, 0.0], [0.0, 0.0, 51.2]], "symbols": "F F Rh Rh F F F F F F Rh Rh F F F F F F Rh Rh F F F F F F Rh Rh F F F F F F Rh Rh F F F F F F Rh Rh F F F F F F Rh Rh F F F F F F Rh Rh F F F F F F Rh Rh F F F F F F Rh Rh F F F F F F Rh Rh F F F F F F Rh Rh F F F F F F Rh Rh F F F F F F Rh Rh F F F F F F Rh Rh F F F F F F Rh Rh F F F F F F Rh Rh F F F F F F Rh Rh F F F F Te Pd Pd Te Te Pd Pd Te Te Pd Pd Te Te Pd Pd Te Te Pd Pd Te Te Pd Pd Te Te Pd Pd Te Te Pd Pd Te Te Pd Pd Te Te Pd Pd Te Te Pd Pd Te Te Pd Pd Te", "substrate_atoms": 144, "positions_from_the_learned_potential_A": [[-3.46, 6.93, 6.58], [-1.38, 3.34, 6.58], [-4.85, 2.69, 7.69], [-4.83, 6.28, 7.69], [-4.0, 4.48, 7.59], [-0.84, 0.89, 7.58], [-1.63, 5.52, 8.6], [-3.21, 1.93, 8.6], [-0.79, 3.05, 9.45], [-4.05, 6.64, 9.45], [-2.43, 5.91, 10.34], [-2.41, 2.32, 10.34], [-1.59, 0.53, 10.33], [-3.25, 4.12, 10.33], [-4.04, 1.61, 11.22], [-0.8, 5.21, 11.22], [-3.21, 6.32, 12.13], [-1.63, 2.73, 12.13], [-4.84, 2.0, 12.99], [-4.84, 5.59, 12.99], [-4.0, 3.79, 12.99], [-0.84, 0.2, 12.99], [-1.63, 4.86, 13.85], [-3.21, 1.27, 13.85], [-0.79, 2.39, 14.76], [-4.05, 5.98, 14.76], [-2.42, 5.25, 15.62], [-2.42, 1.66, 15.62], [-1.58, 7.05, 15.62], [-3.25, 3.46, 15.62], [-4.05, 0.93, 16.48], [-0.79, 4.52, 16.48], [-3.21, 5.65, 17.39], [-1.63, 2.06, 17.39], [-4.84, 1.33, 18.26], [-4.84, 4.92, 18.26], [-4.0, 3.13, 18.26], [-0.84, 6.72, 18.26], [-1.63, 4.19, 19.12], [-3.21, 0.6, 19.12], [-0.79, 1.73, 20.03], [-4.05, 5.32, 20.03], [-2.42, 4.59, 20.89], [-2.42, 1.0, 20.89], [-1.58, 6.38, 20.89], [-3.25, 2.79, 20.89], [-4.05, 0.27, 21.75], [-0.79, 3.86, 21.75], [-3.21, 4.99, 22.66], [-1.63, 1.39, 22.66], [-4.84, 0.67, 23.52], [-4.84, 4.26, 23.52], [-4.0, 2.46, 23.52], [-0.84, 6.05, 23.52], [-1.63, 3.53, 24.38], [-3.21, 7.12, 24.38], [-0.82, 1.05, 25.28], [-4.02, 4.64, 25.28], [-2.41, 3.9, 26.19], [-2.43, 0.32, 26.18], [-1.59, 5.7, 26.21], [-3.25, 2.11, 26.17], [-4.0, 6.71, 27.09], [-0.84, 3.23, 27.16], [-3.2, 4.23, 27.99], [-1.68, 0.77, 27.97], [-4.88, 7.04, 28.85], [-4.84, 3.42, 28.85], [-4.0, 1.63, 28.81], [-0.8, 5.58, 28.87], [-1.36, 3.23, 30.09], [-3.59, 6.45, 30.17], [-8.3, 6.93, 6.58], [-6.22, 3.34, 6.58], [-0.01, 2.69, 7.69], [-9.67, 6.28, 7.69], [-8.83, 4.48, 7.59], [-5.68, 0.89, 7.58], [-6.47, 5.52, 8.6], [-8.05, 1.93, 8.6], [-5.62, 3.05, 9.45], [-8.89, 6.64, 9.45], [-7.26, 5.91, 10.34], [-7.25, 2.32, 10.34], [-6.42, 0.53, 10.33], [-8.09, 4.12, 10.33], [-8.87, 1.61, 11.22], [-5.64, 5.21, 11.22], [-8.05, 6.32, 12.13], [-6.46, 2.73, 12.13], [-9.67, 2.0, 12.99], [-9.67, 5.59, 12.99], [-8.84, 3.79, 12.99], [-5.67, 0.2, 12.99], [-6.46, 4.86, 13.85], [-8.05, 1.27, 13.85], [-5.63, 2.39, 14.76], [-8.88, 5.98, 14.76], [-7.26, 5.25, 15.62], [-7.26, 1.66, 15.62], [-6.42, 7.05, 15.62], [-8.09, 3.46, 15.62], [-8.88, 0.93, 16.48], [-5.63, 4.52, 16.48], [-8.05, 5.65, 17.39], [-6.46, 2.06, 17.39], [-9.67, 1.33, 18.26], [-9.67, 4.92, 18.26], [-8.84, 3.13, 18.26], [-5.67, 6.72, 18.26], [-6.46, 4.19, 19.12], [-8.05, 0.6, 19.12], [-5.63, 1.73, 20.03], [-8.88, 5.32, 20.03], [-7.26, 4.59, 20.89], [-7.26, 1.0, 20.89], [-6.42, 6.38, 20.89], [-8.09, 2.79, 20.89], [-8.88, 0.27, 21.75], [-5.63, 3.86, 21.75], [-8.05, 4.99, 22.66], [-6.46, 1.39, 22.66], [-9.67, 0.67, 23.52], [-9.67, 4.26, 23.52], [-8.84, 2.46, 23.52], [-5.67, 6.05, 23.52], [-6.46, 3.53, 24.38], [-8.05, 7.12, 24.38], [-5.6, 1.04, 25.29], [-8.9, 4.65, 25.29], [-7.25, 3.94, 26.13], [-7.25, 0.34, 26.13], [-6.42, 5.73, 26.15], [-8.07, 2.14, 26.17], [-8.85, 6.87, 27.03], [-5.63, 3.23, 26.94], [-8.0, 4.42, 27.88], [-6.42, 0.67, 27.87], [-0.01, 0.21, 28.88], [-9.56, 3.81, 28.95], [-8.81, 1.99, 28.94], [-5.7, 5.22, 29.0], [-6.41, 2.64, 29.7], [-8.03, 6.82, 29.83], [-7.57, 1.86, 44.62], [-0.27, 1.87, 43.35], [-8.41, 4.25, 43.35], [-9.18, 6.65, 42.27], [-9.18, 3.07, 40.94], [-8.39, 0.67, 39.74], [-6.76, 3.08, 39.73], [-7.57, 5.47, 38.48], [-7.57, 1.88, 37.31], [-0.31, 1.92, 36.09], [-8.38, 4.28, 36.05], [-9.17, 6.72, 34.88], [-9.1, 3.16, 33.53], [-8.46, 0.73, 32.55], [-6.68, 3.0, 32.35], [-8.11, 4.74, 30.87], [-1.12, 4.26, 44.62], [-3.5, 4.27, 43.35], [-1.96, 6.64, 43.35], [-2.73, 1.87, 42.27], [-2.74, 5.46, 40.94], [-1.94, 3.07, 39.74], [-0.31, 5.48, 39.73], [-1.12, 0.68, 38.48], [-1.12, 4.28, 37.31], [-3.54, 4.33, 36.02], [-1.94, 6.75, 36.06], [-2.69, 2.0, 34.75], [-2.72, 5.68, 33.63], [-1.85, 3.1, 32.42], [-0.33, 5.5, 32.45], [-1.03, 0.56, 31.19], [-4.34, 6.65, 44.62], [-6.72, 6.66, 43.35], [-5.18, 1.85, 43.35], [-5.96, 4.26, 42.27], [-5.96, 0.68, 40.94], [-5.16, 5.46, 39.74], [-3.53, 0.69, 39.73], [-4.34, 3.08, 38.48], [-4.35, 6.67, 37.31], [-6.76, 6.67, 36.1], [-5.14, 1.86, 35.99], [-5.97, 4.26, 34.8], [-5.99, 0.59, 33.57], [-5.19, 5.47, 32.51], [-3.57, 0.82, 32.34], [-4.23, 3.33, 31.3]], "relaxed_positions_A": [[-3.46, 6.93, 6.58], [-1.38, 3.34, 6.58], [-4.85, 2.69, 7.69], [-4.83, 6.28, 7.69], [-4.0, 4.48, 7.59], [-0.84, 0.89, 7.58], [-1.63, 5.52, 8.6], [-3.21, 1.93, 8.6], [-0.79, 3.05, 9.45], [-4.05, 6.64, 9.45], [-2.43, 5.91, 10.34], [-2.41, 2.32, 10.34], [-1.59, 0.53, 10.33], [-3.25, 4.12, 10.33], [-4.04, 1.61, 11.22], [-0.8, 5.21, 11.22], [-3.21, 6.32, 12.13], [-1.63, 2.73, 12.13], [-4.84, 2.0, 12.99], [-4.84, 5.59, 12.99], [-4.0, 3.79, 12.99], [-0.84, 0.2, 12.99], [-1.63, 4.86, 13.85], [-3.21, 1.27, 13.85], [-0.79, 2.39, 14.76], [-4.05, 5.98, 14.76], [-2.42, 5.25, 15.62], [-2.42, 1.66, 15.62], [-1.58, 7.05, 15.62], [-3.25, 3.46, 15.62], [-4.05, 0.93, 16.48], [-0.79, 4.52, 16.48], [-3.21, 5.65, 17.39], [-1.63, 2.06, 17.39], [-4.84, 1.33, 18.26], [-4.84, 4.92, 18.26], [-4.0, 3.13, 18.26], [-0.84, 6.72, 18.26], [-1.63, 4.19, 19.12], [-3.21, 0.6, 19.12], [-0.79, 1.73, 20.03], [-4.05, 5.32, 20.03], [-2.42, 4.59, 20.89], [-2.42, 1.0, 20.89], [-1.58, 6.38, 20.89], [-3.25, 2.79, 20.89], [-4.05, 0.27, 21.75], [-0.79, 3.86, 21.75], [-3.21, 4.99, 22.66], [-1.63, 1.39, 22.66], [-4.84, 0.67, 23.52], [-4.84, 4.26, 23.52], [-4.0, 2.46, 23.52], [-0.84, 6.05, 23.52], [-1.63, 3.53, 24.38], [-3.21, 7.12, 24.38], [-0.83, 1.06, 25.28], [-4.03, 4.64, 25.28], [-2.41, 3.9, 26.18], [-2.43, 0.32, 26.17], [-1.59, 5.71, 26.17], [-3.26, 2.11, 26.16], [-4.02, 6.71, 27.06], [-0.82, 3.23, 27.12], [-3.23, 4.25, 27.96], [-1.67, 0.8, 27.92], [-4.86, 7.05, 28.8], [-4.84, 3.43, 28.86], [-3.99, 1.64, 28.77], [-0.82, 5.51, 28.75], [-1.41, 3.12, 29.94], [-3.43, 6.32, 29.88], [-8.3, 6.93, 6.58], [-6.22, 3.34, 6.58], [-0.01, 2.69, 7.69], [-9.67, 6.28, 7.69], [-8.83, 4.48, 7.59], [-5.68, 0.89, 7.58], [-6.47, 5.52, 8.6], [-8.05, 1.93, 8.6], [-5.62, 3.05, 9.45], [-8.89, 6.64, 9.45], [-7.26, 5.91, 10.34], [-7.25, 2.32, 10.34], [-6.42, 0.53, 10.33], [-8.09, 4.12, 10.33], [-8.87, 1.61, 11.22], [-5.64, 5.21, 11.22], [-8.05, 6.32, 12.13], [-6.46, 2.73, 12.13], [-9.67, 2.0, 12.99], [-9.67, 5.59, 12.99], [-8.84, 3.79, 12.99], [-5.67, 0.2, 12.99], [-6.46, 4.86, 13.85], [-8.05, 1.27, 13.85], [-5.63, 2.39, 14.76], [-8.88, 5.98, 14.76], [-7.26, 5.25, 15.62], [-7.26, 1.66, 15.62], [-6.42, 7.05, 15.62], [-8.09, 3.46, 15.62], [-8.88, 0.93, 16.48], [-5.63, 4.52, 16.48], [-8.05, 5.65, 17.39], [-6.46, 2.06, 17.39], [-9.67, 1.33, 18.26], [-9.67, 4.92, 18.26], [-8.84, 3.13, 18.26], [-5.67, 6.72, 18.26], [-6.46, 4.19, 19.12], [-8.05, 0.6, 19.12], [-5.63, 1.73, 20.03], [-8.88, 5.32, 20.03], [-7.26, 4.59, 20.89], [-7.26, 1.0, 20.89], [-6.42, 6.38, 20.89], [-8.09, 2.79, 20.89], [-8.88, 0.27, 21.75], [-5.63, 3.86, 21.75], [-8.05, 4.99, 22.66], [-6.46, 1.39, 22.66], [-9.67, 0.67, 23.52], [-9.67, 4.26, 23.52], [-8.84, 2.46, 23.52], [-5.67, 6.05, 23.52], [-6.46, 3.53, 24.38], [-8.05, 7.12, 24.38], [-5.6, 1.05, 25.29], [-8.89, 4.66, 25.29], [-7.25, 3.94, 26.13], [-7.25, 0.34, 26.14], [-6.41, 5.73, 26.15], [-8.08, 2.14, 26.16], [-8.86, 6.88, 27.01], [-5.64, 3.21, 26.97], [-7.99, 4.43, 27.88], [-6.44, 0.69, 27.89], [-0.04, 0.16, 28.85], [-9.56, 3.76, 28.91], [-8.8, 1.93, 28.94], [-5.71, 5.25, 28.94], [-6.4, 2.65, 29.74], [-8.07, 6.67, 29.75], [-7.66, 2.02, 44.55], [-0.37, 2.03, 43.28], [-8.51, 4.41, 43.28], [-9.28, 6.81, 42.2], [-9.28, 3.23, 40.87], [-8.48, 0.83, 39.67], [-6.86, 3.24, 39.67], [-7.67, 5.63, 38.41], [-7.67, 2.04, 37.24], [-0.37, 2.06, 36.0], [-8.45, 4.4, 36.05], [-9.33, 6.75, 34.81], [-9.1, 3.19, 33.44], [-8.83, 0.8, 32.4], [-6.54, 2.95, 32.3], [-8.21, 4.7, 30.86], [-1.21, 4.42, 44.55], [-3.6, 4.43, 43.28], [-2.06, 6.8, 43.28], [-2.83, 2.02, 42.2], [-2.83, 5.62, 40.87], [-2.03, 3.23, 39.67], [-0.41, 5.64, 39.67], [-1.22, 0.84, 38.41], [-1.22, 4.43, 37.24], [-3.62, 4.48, 35.9], [-2.05, 6.91, 35.99], [-2.77, 2.16, 34.73], [-2.9, 5.88, 33.6], [-1.71, 2.69, 32.28], [-0.54, 5.42, 32.38], [-1.34, 0.34, 31.01], [-4.44, 6.81, 44.55], [-6.82, 6.82, 43.28], [-5.28, 2.01, 43.28], [-6.05, 4.42, 42.2], [-6.06, 0.84, 40.87], [-5.26, 5.62, 39.67], [-3.63, 0.85, 39.67], [-4.44, 3.24, 38.41], [-4.44, 6.83, 37.24], [-6.89, 6.83, 36.04], [-5.25, 1.96, 35.89], [-6.06, 4.32, 34.74], [-6.32, 0.53, 33.42], [-5.3, 5.54, 32.37], [-4.0, 1.08, 32.37], [-4.05, 3.53, 31.24]], "largest_force_eV_per_A": 0.028}, "run_times": ["structure search with the learned potential PET-MAD and D3 (192 atoms): 815 s on 16 vCPUs (AMD EPYC).", "r²SCAN+rVV10 potentials and edges of a bulk crystal in our DFT code (8 atoms): 4 s on 16 vCPUs (AMD EPYC).", "HSE06 band edges of a bulk crystal in our DFT code (8 atoms): 6 s on 16 vCPUs (AMD EPYC).", "r²SCAN+rVV10 relaxation of a slab in our DFT code, 7 runs (48 to 192 atoms): 114 to 2,721 s each on 16 vCPUs (AMD EPYC, Intel Xeon).", "r²SCAN+rVV10 single point of a slab in our DFT code, 3 runs (192 atoms): 477 to 545 s each on 60 vCPUs (AMD EPYC).", "r²SCAN+rVV10 single point of a slab in our DFT code, 4 runs (48 to 144 atoms): 100 to 968 s each on 16 vCPUs (Intel Xeon)."]}